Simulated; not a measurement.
{"reaction": "IrCl(CO)2 + CH3CH2I → Ir(C2H5)ClI(CO)2", "what": "Oxidative addition in the gas: the metal inserts into the C–I bond of CH3CH2I.", "about": "One reaction of two uncharged molecules in the gas. The first is a precursor for atomic layer or chemical vapour deposition, a fragment of one or the product of its earlier exchanges, and the other a co-reactant, etchant, by-product or radical that it may meet. Such reactions run where doses overlap, and are only analogues of those on a surface. The reaction was listed by rule, so the same pair may react faster in another way, and its molecules may never have been made. Each is taken as a monomer, though some, such as BH3 and many of Al's, dimerise. Formulas show which atoms are joined, and no multiple bonds.", "method": {"program": "PySCF 2.15.1, in Gaussian basis sets with density fitting. Elements beyond Kr have scalar-relativistic core potentials, and lighter ones no relativity.", "search": "The learned potential OrbMol-v2 searched each molecule's shapes, conformers and spins. It sought the path from random guesses with the bonds half made, and by drawing the free molecules together, and followed each saddle down on both sides. Isomers of one complex are taken to interconvert freely.", "structures": "The lowest few forms of each molecule and the lowest path's saddles were relaxed in ωB97X-D3(BJ), in def2-TZVP with def2-SVP on C and H. So were that path's intermediates, and the reactants' complex and the deepest one where the potential binds them by over 34 kJ/mol, in one whole spin. That functional also gave the harmonic vibrations (by finite differences), the dipoles, the Mayer bond orders and the Hirshfeld charges, whose free atoms are spherical, spin-restricted Hartree–Fock ones.", "energies": "Single points on those structures in def2-TZVPD, with no counterpoise correction. ωB97M-V is the main method, and each molecule has the spin that is lowest in it. Open shells are unrestricted, and so is a singlet saddle, pair's complex or molecule with a partly filled d shell, where ωB97X-D3(BJ) finds that lower. Those states were tested for stability only in that functional, from which the others start. The d⁰ molecules of Cr, Ru and Os were tested too, unless a doubt says otherwise, but are taken as open shells only where all four functionals prefer that by 8 kJ/mol or more, since exact exchange favours it. Other singlet molecules are restricted and untested. r²SCAN has no exact exchange, and usually puts barriers too low. Spin–orbit coupling is left out, but for the levels of free O, OH and halogen atoms, which are from separate first-order PBE0 runs in our DFT code.", "CCSD(T)": "On restricted Hartree–Fock orbitals with a frozen core, in def2-TZVPP, plus MP2's change on going to def2-QZVPP. It isn't extrapolated to a complete basis. Transition metals' outer s and p shells, and the d shells of Ga to Br and In to I, are correlated in these valence bases with no counterpoise correction, which overbinds their saddles and complexes (by up to 26 kJ/mol, or 39%, in a few tests in MP2).", "thermal_terms": "Ideal gases at 1 bar, of rigid rotors with unscaled harmonic vibrations, each in one conformer. The entropy of modes under about 100 cm⁻¹ is damped by Grimme's formula. All the methods share these terms.", "rates": "Transition-state theory from the free reactants over each saddle, with Eckart's tunnelling. That is in series with their meeting, as hard spheres 5 Å across, and with the products' parting, by detailed balance with such a meeting (or for a single product, with its falling apart at kT/h). They're forward rates, in the limit of high pressure, with any complex in a steady state. An error of 10 kJ/mol changes one eightfold at 300 °C. The shared entropies' error can be tenfold too, and isn't in the spread."}, "known_errors": ["Against measurements on small molecules, ωB97M-V missed three of our five marks. Its reaction enthalpies are off by 7 kJ/mol on average (8%) in 27 cases with no transition metal, which passed, and by 20 (24%) in 14 with one, which missed. Its 16 rates of abstraction are off threefold on average, which passed. Its 12 other rates are off twentyfold, and their changes between like cases by 106%, which missed. The worst are its only two of transition metals: Ti(NMe2)4 with NH3 is ten million times too slow, for no known reason, and Fe(CO)4 with H2, which changes spin, 20,000 times too fast. Its 20 activation energies are off by 7 kJ/mol (42%), which missed. In that order CCSD(T), which lacks that Ti case, is off by 6%, 16%, elevenfold, eightfold and 21%. Four more cases have no calculated rate. Nearly all the rates are of silanes and germanes, and none is of Mo, W, Ru, Rh or Ir, nor of an exchange between centres, a silylation, an addition to an oxo or a transfer of O.", "In 47 random cases with a rate, most of them small, a separate search from other random starts gave one over ten times higher in 1 (2%), by 300,000 times, and over ten times lower in 2.", "DFT refines only the potential's lowest saddle for a stage, unless that fails. "], "molecules": {"IrCl(CO)2": {"spin": "singlet", "charges_e": ["Ir +0.11"], "dipole_D": 1.59, "symmetry_number": 2}, "CH3CH2I": {"spin": "singlet", "reacting_bonds": ["C–I 2.13 Å, order 1.03"], "charges_e": ["C -0.08"], "dipole_D": 1.91, "symmetry_number": 1}, "Ir(C2H5)ClI(CO)2": {"spin": "singlet", "reacting_bonds": ["Ir–C 2.08 Å, order 0.93", "Ir–I 2.61 Å, order 0.81"], "charges_e": ["Ir +0.21"], "dipole_D": 5.19, "symmetry_number": 1}}, "the_parted_bond_in_the_product": "C–I 3.55 Å, order 0.04", "reaction_enthalpy_at_298_K_kJ_mol": {"ωB97M-V": -119.5, "PW6B95-D3(BJ)": -114.3, "PBE0-D3(BJ)": -120.1, "r²SCAN-D4": -125.4, "CCSD(T)": -122.9, "range": "11.1 kJ/mol, 9% of their mean size", "signs": "agree"}, "of_which_zero_point_kJ_mol": 4.2, "reaction_entropy_at_298_K_J_mol_K": -176.2, "ωB97M-V_reaction_free_energy_at_1_bar_kJ_mol": {"100 °C": -53.1, "200 °C": -34.8, "300 °C": -16.6, "400 °C": 1.5}, "paths": [{"whole_spin": "singlet", "tries": 192, "path": "The lowest found. A lower one may exist.", "stages": [{"saddle_between": "the reactants' complex and the product, by descents in DFT", "imaginary_mode_cm-1": "346i", "enthalpy_over_the_free_reactants_at_298_K_kJ_mol": {"ωB97M-V": 7.1, "PW6B95-D3(BJ)": 0.8, "PBE0-D3(BJ)": 0.9, "r²SCAN-D4": -3.4, "CCSD(T)": 0.2, "range": "10.5 kJ/mol, of values near zero", "signs": "differ"}, "of_which_zero_point_kJ_mol": -0.4, "entropy_at_298_K_J_mol_K": -180.3, "parting": ["C–I 2.56 Å, order 0.59"], "forming": ["Ir–C 2.53 Å, order 0.39", "Ir–I 2.59 Å, order 0.64"], "charge_on_the_first_reactants_atoms_e": -0.22, "structure_Å": "Ir 0.00 0.00 0.00; C 0.39 -0.76 1.65; O 0.62 -1.22 2.67; C 1.80 -0.05 -0.57; O 2.88 -0.07 -0.93; Cl -0.54 0.87 -2.11; C -1.08 2.34 2.39; H -0.41 1.66 2.93; H -2.09 2.24 2.80; H -0.72 3.37 2.58; C -1.02 2.13 0.91; H -0.04 2.30 0.46; H -1.79 2.62 0.30; I -2.51 0.06 0.62"}], "lowest_complexes_found": [{"what": "the reactants' complex", "enthalpy_over_the_free_reactants_at_298_K_kJ_mol": {"ωB97M-V": -103.3, "PW6B95-D3(BJ)": -98.5, "PBE0-D3(BJ)": -100.6, "r²SCAN-D4": -91.7, "range": "11.6 kJ/mol, 12% of their mean size", "signs": "agree"}, "entropy_at_298_K_J_mol_K": -167.3, "parting": ["C–I 2.13 Å, order 0.99"], "forming": ["Ir–C 3.80 Å, order 0.00", "Ir–I 2.66 Å, order 0.49"], "charge_on_the_first_reactants_atoms_e": -0.3}]}], "rates": {"°C": [100, 200, 300, 400], "log10_rate_constant_cm3_per_molecule_and_s": {"ωB97M-V": [-16.9, -16.5, -16.3, -16.1], "PW6B95-D3(BJ)": [-16.1, -15.9, -15.8, -15.6], "PBE0-D3(BJ)": [-16.1, -15.9, -15.8, -15.6], "r²SCAN-D4": [-15.4, -15.4, -15.3, -15.3], "CCSD(T)": [-15.9, -15.8, -15.7, -15.6], "range": [1.5, 1.1, 1.0, 0.8]}, "ωB97M-V_log10_chance_per_collision": [-7.2, -6.9, -6.7, -6.6], "ωB97M-V_limited_at_300_°C_by": "a saddle", "ωB97M-V_tunnelling_factor_at_the_highest_saddle": [1.1, 1.0, 1.0, 1.0]}, "doubts": ["A single product has to lose its energy in collisions, so at a reactor's low pressure the rate can be far lower, or the product may fall apart in another way.", "Only side-on paths were sought, and none by attack on the carbon's back or by radicals."], "run_times": ["search over shapes, conformers and spins, with the learned potential OrbMol-v2, 3 runs (6 to 14 atoms): 19 to 66 s each on 4 vCPUs (AMD EPYC).", "ωB97X-D3(BJ) relaxations and vibrations, and single points in four functionals, in PySCF (6 atoms): 1,696 s on 16 vCPUs (AMD EPYC).", "ωB97X-D3(BJ) relaxations and vibrations, and single points in four functionals, in PySCF (8 atoms): 100 s on 4 vCPUs (AMD EPYC).", "ωB97X-D3(BJ) relaxations and vibrations, and single points in four functionals, in PySCF (14 atoms): 3,117 s on 8 vCPUs (Intel Xeon).", "search for a reaction's path, with the learned potential OrbMol-v2, 2 runs (14 atoms): 242 to 466 s each on 16 vCPUs (AMD EPYC, Intel Xeon).", "ωB97X-D3(BJ) saddle search and vibrations, and single points in four functionals, in PySCF (14 atoms): 3,607 s on 8 vCPUs (Intel Xeon).", "ωB97X-D3(BJ) relaxation of a complex, its vibrations, and single points in four functionals, in PySCF (14 atoms): 1,722 s on 8 vCPUs (AMD EPYC).", "CCSD(T) in a triple-zeta basis, and MP2 in that and a quadruple-zeta one, in PySCF, 2 runs (14 atoms): 3,903 to 4,343 s each on 32 vCPUs (AMD EPYC).", "CCSD(T) in a triple-zeta basis, and MP2 in that and a quadruple-zeta one, in PySCF, 2 runs (6 to 8 atoms): 102 to 553 s each on 8 vCPUs (AMD EPYC)."]}